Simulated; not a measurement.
{"material": "Pm-3m Sr₃BiN(110) on P-4m2 HgCdTe₂(112) [zincblende (110)]", "family": "junctions of semiconductors and insulators", "design": {"substrate": "HgCdTe2", "film": "Sr3BiN", "fit": 1}, "method": "One abrupt interface between two stoichiometric slabs in vacuum, at 0 K, with the film strained to the substrate. Indices are on the axes of each space group's standard setting. Each crystal was relaxed beforehand in r²SCAN+rVV10 in VASP. The learned potential PET-MAD ranked its faces and endings, and with D3 chose the arrangement, and but for magnetic metals and some other magnets set the film's thinning and inner displacements and each slab's far face, which DFT holds as they are. r²SCAN+rVV10 in our DFT code (PAW, 480 eV, dipole correction) relaxed up to 6 Å on each side of the interface, and the same atoms of each slab alone, for up to three pairs of endings. The values are those of the pair with the highest work of separation less the cost of its two cuts, which is the potential's less what the bare slabs gain in DFT. Band edges are those of the unstrained bulk crystals in HSE06, plus any spin–orbit shift, lined up by the atoms' potentials in each slab's middle, and followed to the interface along any field there. The spin–orbit shifts of HgCdTe₂ and Sr₃BiN are HSE06's own, on that build. They're how far the whole zone's edges move, against the mean potential, when the coupling is turned on.", "check_against_measurements": {"summary": "The valence offsets were compared with published measurements on 103 pairs, whatever face was measured, and the conduction offsets on 40, many of them derived from measured gaps. They were 0.91 and 0.93 eV off (root mean square). Half of the valence offsets were within 0.38 eV, but 19 missed by over 1 eV, and the worst by 3.9 eV. Sorted afterwards, those with a face that is said to be made neutral by a partly filled plane, or with a warning of a field, did no better than predicting no change, and those with a gap of over 6 eV were about 1.2 eV off. The work and the dipole are unchecked. About a fifth of the library was added after this comparison: most of its magnets, ordered alloys and semimetals, every crystal of over 24 atoms, and those with Pr, Nd or a noble gas.", "properties": {"valence offset": {"bar": "missed, with a mean error in a change of 0.92 eV, against a bar of 0.35 and 1.76 for predicting no change", "least_change_taken_as_resolved": "0.95 eV"}, "conduction offset": {"bar": "missed, with a mean error in a change of 0.70 eV, against a bar of 0.35 and 1.42 for predicting no change", "least_change_taken_as_resolved": "0.95 eV"}}}, "warnings": ["HgCdTe₂ is a small ordered cell, which stands for a crystal whose mixed atoms are usually disordered. Its gap and band edges may differ from a random one's by a few tenths of an eV.", "Nothing tests how far the two crystals would react in time, or whether this interface could be grown. Other faces, endings or oxygen contents can give very different values."], "caution": "Some of these results are doubtful; see the notes after them.", "substrate": {"formula": "HgCdTe2", "space_group": "P-4m2", "lattice_lengths_A": [4.609, 4.609, 6.555], "face": "(112)", "cells_in_the_ending": 1, "outer_planes_before_relaxing": "HgCdTe₂, HgCdTe₂ at 2.3 Å", "on_the_relaxed_bare_face": "each element's outermost atom lies at a depth of 0.0 Å for Te, 0.8 Å for Hg and 0.9 Å for Cd", "hse06_gap_eV": 0.38, "r2scan_rvv10_gap_without_spin_orbit_coupling_eV": 0.29, "spin_orbit_coupling_included": true, "bare_ionisation_energy_eV": 5.12, "bare_electron_affinity_eV": 4.74}, "film": {"formula": "Sr3BiN", "space_group": "Pm-3m", "lattice_lengths_A": [5.209, 5.209, 5.209], "face": "(110)", "cells_in_the_ending": 1, "outer_planes_before_relaxing": "Sr, SrBiN at 1.8 Å (the cut goes through a plane of Sr₂, and leaves it partly filled, with Sr)", "on_the_relaxed_bare_face": "each element's outermost atom lies at a depth of 0.0 Å for Sr, 1.4 Å for N and 1.5 Å for Bi", "note": "The lattice lengths are the unstrained crystal's, and the bare levels the strained film's.", "hse06_gap_eV": 0.58, "r2scan_rvv10_gap_without_spin_orbit_coupling_eV": 0.55, "spin_orbit_coupling_included": true, "bare_ionisation_energy_eV": 1.9, "bare_electron_affinity_eV": 1.32}, "fit": "3 cells of Sr₃BiN(110) on 2 of HgCdTe₂(112), with [1-11] along [11-1], in 120.5 Å² and 170 atoms; the film is strained by +2.5% and +2.2% in the plane and −0.9% along its normal", "values": {"valence_offset_eV": null, "conduction_offset_eV": null, "work_of_separation_J_per_m2": 0.75, "shortest_distance_across_A": 2.07, "interface_dipole_eV": null, "alignment": null}, "standard_errors": {"valence_offset_eV": null, "conduction_offset_eV": null, "interface_dipole_eV": null}, "definitions": {"valence_offset_eV": "The film's valence edge less the substrate's.", "conduction_offset_eV": "The film's conduction edge less the substrate's.", "work_of_separation_J_per_m2": "The energy to part the interface into two relaxed slabs, with the film still strained.", "shortest_distance_across_A": "The shortest distance between an atom of the substrate and one of the film.", "interface_dipole_eV": "How far joining raises the film's levels against the substrate's, from where a common vacuum level puts them.", "standard_errors": "Rough allowances for tied endings, a field in a slab, charge in r²SCAN's bands or a semimetal's gap on the k-mesh. They aren't statistical, and leave out the method's own error."}, "search": ["the learned potential PET-MAD, with D3's dispersion, relaxed 32 placings, and has a work of separation of 0.85 J/m² for this one", "HgCdTe₂ ends, before relaxing and in one cell of its face, in HgCdTe₂, HgCdTe₂ at 2.3 Å", "Sr₃BiN ends, before relaxing and in one cell of its face, in Sr, SrBiN at 1.8 Å (the cut goes through a plane of Sr₂, and leaves it partly filled, with Sr)", "HgCdTe₂'s indices are on its ordered cell's axes, and its (112) is the (110) face of its parent zincblende"], "other_endings": [], "bonding": "shortest distance across 2.07 Å (N–Hg, the film's atom first); contacts within 1.17 times their covalent radii and 0.7 Å of both atoms' shortest: N–Hg 0.8 per nm² at 2.07 Å, Bi–Cd 0.8 per nm² at 2.93 Å, Sr–Te 7.5 per nm² at 3.15–3.69 Å, Sr–Cd 0.8 per nm² at 3.51 Å, Sr–Hg 0.8 per nm² at 3.64 Å", "structure": {"cell_A": [[0.0, 9.244, 0.0], [-13.036, 0.0, 0.0], [0.0, 0.0, 57.6]], "symbols": "Te Hg Cd Te Te Hg Cd Te Te Hg Cd Te Te Hg Cd Te Te Hg Cd Te Te Hg Cd Te Te Hg Cd Te Te Hg Cd Te Te Hg Cd Te Te Hg Cd Te Te Hg Cd Te Te Hg Cd Te Te Hg Cd Te Te Hg Cd Te Te Hg Cd Te Te Hg Cd Te Te Hg Cd Te Te Hg Cd Te Te Hg Cd Te Te Hg Cd Te Sr Sr Bi N Sr Sr Sr Bi N Sr Sr Sr Bi N Sr Sr Sr Bi N Sr Sr Sr Bi N Sr Sr Sr Bi N Sr Sr Sr Bi N Sr Sr Sr Bi N Sr Sr Sr Bi N Sr Sr Sr Bi N Sr Sr Sr Bi N Sr Sr Sr Bi N Sr Sr Sr Bi N Sr Sr Sr Bi N Sr Sr Sr Bi N Sr Sr Sr Bi N Sr Sr Sr Bi N Sr Sr Sr Bi N Sr", "substrate_atoms": 80, "positions_from_the_learned_potential_A": [[-1.75, 6.88, 6.87], [-6.97, 9.22, 7.69], [-6.96, 4.57, 7.71], [-1.79, 2.28, 6.91], [-4.81, 4.58, 9.46], [-3.11, 6.88, 9.31], [-3.2, 2.25, 9.35], [-4.84, 9.18, 9.46], [-1.63, 2.23, 11.73], [-6.52, 4.54, 11.73], [-6.52, 9.17, 11.73], [-1.63, 6.86, 11.74], [-4.89, 9.17, 14.04], [-3.26, 2.25, 14.04], [-3.26, 6.87, 14.04], [-4.89, 4.56, 14.05], [-1.63, 6.88, 16.35], [-6.52, 9.19, 16.36], [-6.52, 4.57, 16.36], [-1.63, 2.26, 16.36], [-4.89, 4.58, 18.66], [-3.26, 6.89, 18.67], [-3.26, 2.27, 18.67], [-4.89, 9.21, 18.67], [-1.63, 2.28, 20.97], [-6.52, 4.6, 20.98], [-6.52, 9.22, 20.98], [-1.63, 6.91, 20.98], [-4.89, 9.23, 23.28], [-3.26, 2.3, 23.29], [-3.26, 6.92, 23.29], [-4.89, 4.61, 23.29], [-1.65, 6.85, 25.67], [-7.03, 8.99, 25.07], [-6.68, 4.69, 25.39], [-1.65, 2.38, 25.89], [-5.22, 4.1, 27.98], [-3.91, 6.38, 27.2], [-4.29, 1.82, 26.66], [-5.5, 8.76, 27.65], [-8.26, 6.88, 6.87], [-0.45, 9.22, 7.69], [-0.44, 4.57, 7.71], [-8.31, 2.28, 6.91], [-11.33, 4.58, 9.46], [-9.63, 6.88, 9.31], [-9.72, 2.25, 9.35], [-11.36, 9.18, 9.46], [-8.15, 2.23, 11.73], [-13.04, 4.54, 11.73], [-13.04, 9.17, 11.73], [-8.15, 6.86, 11.74], [-11.41, 9.17, 14.04], [-9.78, 2.25, 14.04], [-9.78, 6.87, 14.04], [-11.41, 4.56, 14.05], [-8.15, 6.88, 16.35], [-13.04, 9.19, 16.36], [-13.04, 4.57, 16.36], [-8.15, 2.26, 16.36], [-11.41, 4.58, 18.66], [-9.78, 6.89, 18.67], [-9.78, 2.27, 18.67], [-11.41, 9.21, 18.67], [-8.15, 2.28, 20.97], [-13.04, 4.6, 20.98], [-13.04, 9.22, 20.98], [-8.15, 6.91, 20.98], [-11.41, 9.23, 23.28], [-9.78, 2.3, 23.29], [-9.78, 6.92, 23.29], [-11.41, 4.61, 23.29], [-8.47, 6.79, 25.81], [-0.2, 0.02, 25.4], [-12.81, 4.7, 25.69], [-8.12, 2.31, 25.62], [-11.08, 4.95, 27.87], [-10.05, 8.39, 29.48], [-9.39, 2.57, 28.2], [-11.09, 0.39, 27.41], [-10.18, 8.93, 50.73], [-9.29, 3.04, 49.32], [-7.1, 9.19, 49.24], [-11.25, 1.19, 49.3], [-8.2, 6.12, 47.76], [-10.36, 9.17, 47.33], [-7.02, 9.06, 45.69], [-9.19, 2.9, 45.69], [-9.19, 7.52, 45.69], [-10.28, 9.06, 43.87], [-8.11, 5.98, 43.87], [-9.19, 2.9, 42.04], [-7.02, 9.06, 42.04], [-11.37, 1.36, 42.04], [-8.11, 5.98, 40.22], [-10.28, 9.06, 40.22], [-7.02, 9.06, 38.39], [-9.19, 2.9, 38.39], [-9.19, 7.52, 38.39], [-10.28, 9.06, 36.57], [-8.11, 5.98, 36.57], [-9.21, 2.92, 34.71], [-7.08, 9.15, 34.79], [-11.33, 1.34, 34.79], [-8.12, 6.12, 32.91], [-10.31, 9.15, 32.79], [-6.75, 0.11, 30.84], [-9.14, 2.93, 31.13], [-9.03, 7.42, 30.97], [-7.95, 5.81, 29.26], [-1.49, 5.85, 50.73], [-0.6, 9.21, 49.32], [-11.45, 6.1, 49.24], [-2.56, 7.35, 49.3], [-12.55, 3.04, 47.76], [-1.67, 6.09, 47.33], [-11.37, 5.98, 45.69], [-0.5, 9.06, 45.69], [-0.5, 4.44, 45.69], [-1.59, 5.98, 43.87], [-12.45, 2.9, 43.87], [-0.5, 9.06, 42.04], [-11.37, 5.98, 42.04], [-2.68, 7.52, 42.04], [-12.45, 2.9, 40.22], [-1.59, 5.98, 40.22], [-11.37, 5.98, 38.39], [-0.5, 9.06, 38.39], [-0.5, 4.44, 38.39], [-1.59, 5.98, 36.57], [-12.45, 2.9, 36.57], [-0.42, 8.93, 34.82], [-11.36, 5.94, 34.76], [-2.66, 7.52, 34.87], [-12.75, 2.83, 33.02], [-1.75, 6.05, 32.81], [-11.8, 5.83, 30.94], [-0.42, 9.04, 31.43], [-0.62, 4.16, 31.15], [-12.7, 2.57, 29.45], [-5.84, 2.77, 50.73], [-4.95, 6.12, 49.32], [-2.76, 3.02, 49.24], [-6.91, 4.27, 49.3], [-3.86, 9.2, 47.76], [-6.01, 3.01, 47.33], [-2.68, 2.9, 45.69], [-4.85, 5.98, 45.69], [-4.85, 1.36, 45.69], [-5.93, 2.9, 43.87], [-3.76, 9.06, 43.87], [-4.85, 5.98, 42.04], [-2.68, 2.9, 42.04], [-7.02, 4.44, 42.04], [-3.76, 9.06, 40.22], [-5.93, 2.9, 40.22], [-2.68, 2.9, 38.39], [-4.85, 5.98, 38.39], [-4.85, 1.36, 38.39], [-5.93, 2.9, 36.57], [-3.76, 9.06, 36.57], [-4.86, 6.03, 34.81], [-2.74, 2.99, 34.86], [-7.05, 4.47, 34.74], [-3.73, 0.06, 33.18], [-5.95, 3.07, 32.77], [-3.06, 3.36, 30.76], [-4.96, 6.28, 31.42], [-4.56, 1.31, 31.22], [-3.28, 8.91, 29.88]], "relaxed_positions_A": [[-1.75, 6.88, 6.87], [-6.97, 9.22, 7.69], [-6.96, 4.57, 7.71], [-1.79, 2.28, 6.91], [-4.81, 4.58, 9.46], [-3.11, 6.88, 9.31], [-3.2, 2.25, 9.35], [-4.84, 9.18, 9.46], [-1.63, 2.23, 11.73], [-6.52, 4.54, 11.73], [-6.52, 9.17, 11.73], [-1.63, 6.86, 11.74], [-4.89, 9.17, 14.04], [-3.26, 2.25, 14.04], [-3.26, 6.87, 14.04], [-4.89, 4.56, 14.05], [-1.63, 6.88, 16.35], [-6.52, 9.19, 16.36], [-6.52, 4.57, 16.36], [-1.63, 2.26, 16.36], [-4.89, 4.58, 18.66], [-3.26, 6.89, 18.67], [-3.26, 2.27, 18.67], [-4.89, 9.21, 18.67], [-1.63, 2.28, 20.97], [-6.52, 4.6, 20.98], [-6.52, 9.22, 20.98], [-1.63, 6.91, 20.98], [-4.89, 9.23, 23.28], [-3.26, 2.3, 23.29], [-3.26, 6.92, 23.29], [-4.89, 4.61, 23.29], [-1.72, 6.81, 25.69], [-7.06, 9.05, 25.08], [-6.61, 4.69, 25.47], [-1.64, 2.32, 25.76], [-5.2, 4.11, 28.04], [-4.01, 6.47, 27.28], [-4.26, 1.87, 26.68], [-5.53, 8.83, 27.64], [-8.26, 6.88, 6.87], [-0.45, 9.22, 7.69], [-0.44, 4.57, 7.71], [-8.31, 2.28, 6.91], [-11.33, 4.58, 9.46], [-9.63, 6.88, 9.31], [-9.72, 2.25, 9.35], [-11.36, 9.18, 9.46], [-8.15, 2.23, 11.73], [-13.04, 4.54, 11.73], [-13.04, 9.17, 11.73], [-8.15, 6.86, 11.74], [-11.41, 9.17, 14.04], [-9.78, 2.25, 14.04], [-9.78, 6.87, 14.04], [-11.41, 4.56, 14.05], [-8.15, 6.88, 16.35], [-13.04, 9.19, 16.36], [-13.04, 4.57, 16.36], [-8.15, 2.26, 16.36], [-11.41, 4.58, 18.66], [-9.78, 6.89, 18.67], [-9.78, 2.27, 18.67], [-11.41, 9.21, 18.67], [-8.15, 2.28, 20.97], [-13.04, 4.6, 20.98], [-13.04, 9.22, 20.98], [-8.15, 6.91, 20.98], [-11.41, 9.23, 23.28], [-9.78, 2.3, 23.29], [-9.78, 6.92, 23.29], [-11.41, 4.61, 23.29], [-8.43, 6.79, 25.76], [-0.15, -0.1, 25.54], [-12.85, 4.66, 25.71], [-8.13, 2.35, 25.57], [-11.05, 4.98, 27.8], [-10.11, 8.42, 29.52], [-9.38, 2.61, 28.2], [-11.03, 0.39, 27.36], [-10.18, 8.94, 50.74], [-9.29, 3.05, 49.32], [-7.1, 9.19, 49.25], [-11.25, 1.2, 49.31], [-8.2, 6.13, 47.76], [-10.35, 9.18, 47.33], [-7.02, 9.07, 45.7], [-9.19, 2.91, 45.7], [-9.19, 7.53, 45.7], [-10.28, 9.07, 43.88], [-8.1, 5.99, 43.88], [-9.19, 2.91, 42.05], [-7.02, 9.07, 42.05], [-11.36, 1.37, 42.05], [-8.1, 5.99, 40.23], [-10.28, 9.07, 40.23], [-7.02, 9.07, 38.4], [-9.19, 2.91, 38.4], [-9.19, 7.53, 38.4], [-10.28, 9.07, 36.58], [-8.1, 5.99, 36.58], [-9.21, 2.93, 34.75], [-7.05, 9.14, 34.75], [-11.33, 1.34, 34.76], [-8.11, 6.12, 32.94], [-10.31, 9.16, 32.84], [-6.79, 0.11, 30.9], [-9.16, 2.95, 31.1], [-9.0, 7.46, 30.98], [-7.95, 5.86, 29.29], [-1.49, 5.86, 50.74], [-0.6, 9.22, 49.32], [-11.45, 6.11, 49.25], [-2.56, 7.36, 49.31], [-12.54, 3.05, 47.76], [-1.66, 6.1, 47.33], [-11.36, 5.99, 45.7], [-0.5, 9.07, 45.7], [-0.5, 4.45, 45.7], [-1.58, 5.99, 43.88], [-12.45, 2.91, 43.88], [-0.5, 9.07, 42.05], [-11.36, 5.99, 42.05], [-2.67, 7.53, 42.05], [-12.45, 2.91, 40.23], [-1.58, 5.99, 40.23], [-11.36, 5.99, 38.4], [-0.5, 9.07, 38.4], [-0.5, 4.45, 38.4], [-1.58, 5.99, 36.58], [-12.45, 2.91, 36.58], [-0.44, 8.96, 34.81], [-11.36, 5.97, 34.71], [-2.65, 7.52, 34.82], [-12.73, 2.84, 33.04], [-1.74, 6.08, 32.82], [-11.79, 5.83, 30.94], [-0.37, 9.02, 31.35], [-0.56, 4.15, 31.15], [-12.65, 2.58, 29.48], [-5.83, 2.77, 50.74], [-4.94, 6.13, 49.32], [-2.75, 3.03, 49.25], [-6.9, 4.28, 49.31], [-3.85, 9.21, 47.76], [-6.01, 3.02, 47.33], [-2.67, 2.91, 45.7], [-4.84, 5.99, 45.7], [-4.84, 1.37, 45.7], [-5.93, 2.91, 43.88], [-3.76, 9.07, 43.88], [-4.84, 5.99, 42.05], [-2.67, 2.91, 42.05], [-7.02, 4.45, 42.05], [-3.76, 9.07, 40.23], [-5.93, 2.91, 40.23], [-2.67, 2.91, 38.4], [-4.84, 5.99, 38.4], [-4.84, 1.37, 38.4], [-5.93, 2.91, 36.58], [-3.76, 9.07, 36.58], [-4.85, 6.04, 34.79], [-2.74, 3.0, 34.83], [-7.06, 4.48, 34.7], [-3.75, 0.06, 33.18], [-5.97, 3.08, 32.79], [-3.0, 3.32, 30.89], [-4.96, 6.26, 31.33], [-4.56, 1.28, 31.21], [-3.3, 8.93, 29.87]], "largest_force_eV_per_A": 0.033}, "notes_on_the_results": {"warnings": ["Sr₃BiN's bare levels, and so the dipole, are those of its partly filled plane, and may be far from a real surface's. So may the line-up, where the crystals hardly bond.", "The joined cell has rearranged, moving an atom of Hg in HgCdTe₂ by 2.2 Å, and another search could end elsewhere.", "The crystals have begun to react or mix, and the values include that. These atoms have lost at least half of their shortest bonds to their own crystal, and are bonded to the other: 1 Hg of HgCdTe₂ (from Te to N).", "The comparison with measurements had no search of the whole zone, and took every spin–orbit shift from r²SCAN, so it doesn't test how the edges of HgCdTe₂ and Sr₃BiN are found here."], "why_null": "Values of valence_offset_eV, conduction_offset_eV, interface_dipole_eV and alignment that aren't known to be sound are left out."}, "run_times": ["structure search with the learned potential PET-MAD and D3 (170 atoms): 311 s on 16 vCPUs (AMD EPYC).", "r²SCAN+rVV10 potentials and edges of a bulk crystal in our DFT code, 2 runs (4 to 5 atoms): 4 to 5 s each on 16 vCPUs (AMD EPYC).", "HSE06 band edges of a bulk crystal in our DFT code, 2 runs (4 to 5 atoms): 6 to 8 s each on 16 vCPUs (AMD EPYC).", "r²SCAN+rVV10 relaxation of a slab in our DFT code, 3 runs (80 to 170 atoms): 99 to 1,403 s each on 16 vCPUs (AMD EPYC, Intel Xeon).", "r²SCAN+rVV10 single point of a slab in our DFT code, 3 runs (80 to 170 atoms): 66 to 568 s each on 16 vCPUs (AMD EPYC, Intel Xeon).", "HSE06 band edges of HgCdTe₂, at listed points and over the zone, in our DFT code (4 atoms): 13 s on 16 vCPUs (AMD EPYC).", "HSE06 band edges of HgCdTe₂ over the zone, without and with spin–orbit coupling, each started from r²SCAN, in our DFT code (4 atoms): 36 s on 16 vCPUs (Intel Xeon).", "HSE06 band edges of Sr₃BiN, at listed points and over the zone, in our DFT code (5 atoms): 8 s on 16 vCPUs (AMD EPYC).", "HSE06 band edges of Sr₃BiN over the zone, without and with spin–orbit coupling, each started from r²SCAN, in our DFT code (5 atoms): 65 s on 16 vCPUs (Intel Xeon)."]}